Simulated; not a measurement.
{"material": "I4/mcm Mo₂B(001) on I-4 ZnIn₂Se₄(100)", "family": "metals on semiconductors and insulators", "design": {"substrate": "ZnIn2Se4", "film": "Mo2B", "fit": 1}, "method": "One abrupt interface between two stoichiometric slabs in vacuum, at 0 K, with the film strained to the substrate. Indices are on the axes of each space group's standard setting. Each crystal was relaxed beforehand in r²SCAN+rVV10 in VASP. The learned potential PET-MAD ranked its faces and endings, and with D3 chose the arrangement, and but for magnetic metals and some other magnets set the film's thinning and inner displacements and each slab's far face, which DFT holds as they are. r²SCAN+rVV10 in our DFT code (PAW, 480 eV, dipole correction) relaxed up to 6 Å on each side of the interface, and the same atoms of each slab alone, for up to three pairs of endings. The values are those of the pair with the highest work of separation less the cost of its two cuts, which is the potential's less what the bare slabs gain in DFT. Band edges are those of the unstrained bulk crystals in HSE06, plus any spin–orbit shift from r²SCAN in VASP, lined up by the atoms' potentials in each slab's middle, and followed to the interface along any field there.", "check_against_measurements": {"summary": "The barriers were compared with published measurements on 249 pairs, whatever face was measured and with a pair's two barriers related by its measured gap, and were 0.45 eV off for electrons and 0.53 for holes (root mean square), with the largest misses on wide gaps. Their differences between two substrates under one metal beat predicting none, though for electrons only narrowly without the gaps of over 5 eV, but those between two metals on one substrate didn't: they were 0.44 eV off against 0.38, though 70% of those measured at 0.2 eV or more had the right sign. The works were compared with those of 62 pairs, mostly from liquid drops on ceramics or glass and then raised by 28% (the median by which the solid metals' calculated surface energies exceed their liquids' measured surface tensions), and were 0.76 J/m² too high on average, most of all on nitrides, SiC and diamond, and their differences were worse than predicting none (1.04 against 0.54 J/m²). The dipole is unchecked. Where two metals' barriers were calculated to differ by 0.65 eV or more, the measured difference was typically a third of that, so a ranking of metals is the calculation's, and may not hold in real contacts. The 25 electron barriers that were calculated at 0.6 eV or less, with 1.5 eV or more for holes, were 0.5 eV too low on average. About a fifth of the library was added after this comparison: most of its magnets, ordered alloys and semimetals, every crystal of over 24 atoms, and those with Pr, Nd or a noble gas. Eleven electron barriers with those metals, seven of them Cr's, were then 0.77 eV off, or 0.43 without Cr on BN, which was 2.2 eV too low. Three more were stopped unfinished.", "properties": {"electron barrier": {"bar": "missed, with an error in a change of substrate of 0.63 eV, against a bar of 0.40 and 1.31 for predicting no change", "least_change_taken_as_resolved": "0.65 eV"}, "hole barrier": {"bar": "missed, with an error in a change of substrate of 0.80 eV, against a bar of 0.40 and 1.71 for predicting no change", "least_change_taken_as_resolved": "0.8 eV"}}, "failed": {"a barrier's change between two metals on one substrate": "an error of 0.44 eV, against a bar of 0.40 and 0.38 for predicting no change", "work of separation": "an error in a change of 1.04 J/m², against a bar of 0.45 and 0.54 for predicting no change"}}, "known_limit": "Against measurements of liquid metals on crystals with a gap, this method's works of separation did worse than predicting no change. They are those of ideal, clean faces, and can be many times the measured ones, above all on diamond, SiC and nitrides. Our DFT code often warns that a k-mesh, which is shifted off Γ, lacks the crystal's symmetry. For 107 bulk crystals with that warning, the HSE06 gaps were within 0.1 eV of VASP's. Its effect on the slabs is untested.", "warnings": ["Nothing tests how far the two crystals would react in time, or whether this interface could be grown. Other faces, endings or oxygen contents can give very different values."], "caution": "Some of these results are doubtful; see the notes after them.", "substrate": {"formula": "ZnIn2Se4", "space_group": "I-4", "lattice_lengths_A": [5.704, 5.704, 11.548], "face": "(100)", "cells_in_the_ending": 1, "outer_planes_before_relaxing": "Se₂, ZnIn₂ at 1.6 Å, Se₃ at 3.0 Å (the cut goes through a plane of Se₃, and leaves it partly filled, with Se₂)", "on_the_relaxed_bare_face": "each element's outermost atom lies at a depth of 0.0 Å for Se, 1.3 Å for In and 2.0 Å for Zn", "hse06_gap_eV": 1.82, "r2scan_rvv10_gap_without_spin_orbit_coupling_eV": 1.47, "spin_orbit_coupling_included": true, "bare_ionisation_energy_eV": 6.76, "bare_electron_affinity_eV": 4.95}, "film": {"formula": "Mo2B", "space_group": "I4/mcm", "lattice_lengths_A": [5.533, 5.533, 4.753], "face": "(001)", "cells_in_the_ending": 1, "outer_planes_before_relaxing": "Mo₄, B₂ at 1.2 Å, Mo₄ at 2.4 Å", "on_the_relaxed_bare_face": "each element's outermost atom lies at a depth of 0.0 Å for Mo and 0.7 Å for B", "note": "The lattice lengths are the unstrained crystal's, and the bare levels the strained film's.", "bare_work_function_eV": 4.7}, "fit": "2 cells of Mo₂B(001) on 1 of ZnIn₂Se₄(100), with [010] along [010], in 65.9 Å² and 116 atoms; the film is strained by +4.3% and +3.1% in the plane and −3.0% along its normal", "values": {"electron_barrier_eV": 0.42, "hole_barrier_eV": 1.39, "work_of_separation_J_per_m2": 2.25, "shortest_distance_across_A": 2.59, "interface_dipole_eV": -0.67}, "standard_errors": {}, "definitions": {"electron_barrier_eV": "The substrate's conduction edge less the Fermi level.", "hole_barrier_eV": "The Fermi level less the substrate's valence edge.", "work_of_separation_J_per_m2": "The energy to part the interface into two relaxed slabs, with the film still strained.", "shortest_distance_across_A": "The shortest distance between an atom of the substrate and one of the film.", "interface_dipole_eV": "How far joining raises the film's levels against the substrate's, from where a common vacuum level puts them."}, "search": ["the learned potential PET-MAD, with D3's dispersion, relaxed 48 placings of 3 pairs of endings, and has a work of separation of 2.14 J/m² for this one", "ZnIn₂Se₄ ends, before relaxing and in one cell of its face, in Se₂, ZnIn₂ at 1.6 Å, Se₃ at 3.0 Å (the cut goes through a plane of Se₃, and leaves it partly filled, with Se₂)", "Mo₂B ends, before relaxing and in one cell of its face, in Mo₄, B₂ at 1.2 Å, Mo₄ at 2.4 Å"], "other_endings": ["in the same DFT with Mo₂B ending in B, Mo₄ at 1.2 Å, B₂ at 2.4 Å (the cut goes through a plane of B₂, and leaves it partly filled, with B), which ranks 0.28 J/m² behind: electron barrier 0.85 eV, hole barrier 0.96 eV, dipole −0.96 eV and work of separation 2.02 J/m², with a bare work function of 4.84 eV for Mo₂B and B–Zn nearest across (its joined cell's furthest atom, of Se, moved 3.15 Å; less sure, for a rearranged joined cell and the start of a reaction or of mixing)", "in the same DFT with Mo₂B ending in B₂, Mo₄ at 1.2 Å, B₂ at 2.4 Å, which ranks 1.10 J/m² behind: electron barrier 0.82 eV, hole barrier 1.00 eV, dipole −0.63 eV and work of separation 1.16 J/m², with a bare work function of 5.14 eV for Mo₂B and Mo–Se nearest across (its joined cell's furthest atom, of Zn, moved 2.37 Å; less sure, for a rearranged joined cell)"], "bonding": "shortest distance across 2.59 Å (Mo–Se, the film's atom first); contacts within 1.17 times their covalent radii and 0.7 Å of both atoms' shortest: Mo–Se 12.1 per nm² at 2.59–2.69 Å, Mo–Zn 3.0 per nm² at 2.73–2.76 Å, Mo–In 6.1 per nm² at 2.91–3.02 Å", "structure": {"cell_A": [[5.704, 0.0, 0.0], [0.0, 11.548, 0.0], [0.0, 0.0, 48.0]], "symbols": "Se Se Zn In In Se Se Se Se Zn In In Se Se Se Se Zn In In Se Se Se Se Zn In In Se Se Se Se Zn In In Se Se Se Se Zn In In Se Se Se Se Zn In In Se Se Se Se Zn In In Se Se B B Mo Mo Mo Mo B B Mo Mo Mo Mo B B Mo Mo Mo Mo B B Mo Mo Mo Mo B B Mo Mo Mo Mo B B Mo Mo Mo Mo B B Mo Mo Mo Mo B B Mo Mo Mo Mo B B Mo Mo Mo Mo B B Mo Mo Mo Mo", "substrate_atoms": 56, "positions_from_the_learned_potential_A": [[4.33, 10.2, 7.0], [1.54, 7.04, 7.05], [2.51, 6.18, 8.96], [3.22, 11.06, 9.05], [0.02, 8.53, 8.36], [1.35, 4.26, 9.92], [4.47, 1.53, 10.04], [4.18, 7.36, 10.19], [1.33, 9.95, 10.29], [0.01, 0.02, 11.58], [5.69, 5.77, 11.57], [2.84, 2.9, 11.56], [4.2, 10.03, 12.79], [1.62, 7.29, 12.91], [1.23, 1.52, 13.07], [4.35, 4.26, 13.19], [2.85, 5.77, 14.42], [2.85, 0.0, 14.42], [5.7, 8.66, 14.42], [1.35, 4.26, 15.65], [4.48, 1.52, 15.77], [4.08, 7.29, 15.92], [1.5, 10.03, 16.04], [5.7, 0.0, 17.27], [5.7, 5.77, 17.27], [2.85, 2.89, 17.27], [4.2, 10.03, 18.5], [1.62, 7.29, 18.62], [1.23, 1.52, 18.77], [4.35, 4.26, 18.89], [2.85, 5.77, 20.12], [2.85, 0.0, 20.12], [5.7, 8.66, 20.12], [1.35, 4.26, 21.35], [4.48, 1.52, 21.47], [4.08, 7.29, 21.62], [1.5, 10.03, 21.74], [5.7, 0.0, 22.97], [5.7, 5.77, 22.97], [2.85, 2.89, 22.97], [4.2, 10.03, 24.2], [1.62, 7.29, 24.32], [1.25, 1.52, 24.5], [4.36, 4.26, 24.61], [2.96, 5.9, 25.79], [2.7, 11.37, 25.81], [5.63, 8.61, 25.86], [1.38, 4.76, 27.27], [4.62, 1.17, 26.96], [4.32, 7.06, 27.47], [1.36, 9.98, 27.58], [5.15, 11.32, 28.94], [2.01, 6.81, 29.17], [3.12, 3.04, 27.79], [1.95, 1.3, 29.6], [4.78, 3.99, 29.65], [4.8, 4.0, 41.0], [1.95, 6.89, 40.95], [3.83, 5.9, 40.35], [0.07, 2.11, 40.35], [0.97, 4.99, 40.35], [2.93, 3.02, 40.35], [1.95, 6.89, 39.11], [4.8, 4.0, 39.21], [0.96, 3.05, 38.09], [2.94, 4.96, 38.09], [3.86, 2.13, 38.09], [0.03, 5.89, 38.09], [4.8, 4.0, 36.79], [1.95, 6.89, 37.12], [3.82, 5.95, 35.79], [0.08, 2.06, 35.79], [1.02, 5.02, 35.79], [2.88, 3.0, 35.79], [1.95, 6.93, 34.45], [4.81, 4.01, 34.68], [0.99, 3.03, 33.5], [2.92, 4.99, 33.49], [3.87, 2.09, 33.51], [0.06, 5.92, 33.47], [4.81, 3.98, 32.52], [1.97, 6.88, 32.41], [3.86, 5.81, 31.27], [0.12, 2.18, 31.24], [0.91, 5.01, 31.29], [3.0, 3.0, 31.29], [4.8, 9.78, 41.0], [1.95, 1.12, 40.95], [3.83, 0.13, 40.35], [0.07, 7.88, 40.35], [0.97, 10.76, 40.35], [2.93, 8.79, 40.35], [1.95, 1.12, 39.11], [4.8, 9.78, 39.21], [0.96, 8.82, 38.09], [2.94, 10.73, 38.09], [3.86, 7.9, 38.09], [0.03, 0.11, 38.09], [4.8, 9.78, 36.79], [1.95, 1.12, 37.12], [3.81, 0.17, 35.79], [0.1, 7.84, 35.78], [1.02, 10.79, 35.78], [2.88, 8.77, 35.78], [1.94, 1.09, 34.46], [4.81, 9.77, 34.78], [0.94, 8.82, 33.42], [2.97, 10.72, 33.46], [3.84, 7.92, 33.43], [0.04, 0.07, 33.44], [4.81, 9.8, 31.93], [1.94, 1.12, 32.55], [3.72, 0.17, 31.22], [0.12, 7.87, 31.22], [1.0, 10.91, 31.19], [2.9, 8.8, 31.24]], "relaxed_positions_A": [[4.33, 10.2, 7.0], [1.54, 7.04, 7.05], [2.51, 6.18, 8.96], [3.22, 11.06, 9.05], [0.02, 8.53, 8.36], [1.35, 4.26, 9.92], [4.47, 1.53, 10.04], [4.18, 7.36, 10.19], [1.33, 9.95, 10.29], [0.01, 0.02, 11.58], [5.69, 5.77, 11.57], [2.84, 2.9, 11.56], [4.2, 10.03, 12.79], [1.62, 7.29, 12.91], [1.23, 1.52, 13.07], [4.35, 4.26, 13.19], [2.85, 5.77, 14.42], [2.85, 0.0, 14.42], [5.7, 8.66, 14.42], [1.35, 4.26, 15.65], [4.48, 1.52, 15.77], [4.08, 7.29, 15.92], [1.5, 10.03, 16.04], [5.7, 0.0, 17.27], [5.7, 5.77, 17.27], [2.85, 2.89, 17.27], [4.2, 10.03, 18.5], [1.62, 7.29, 18.62], [1.23, 1.52, 18.77], [4.35, 4.26, 18.89], [2.85, 5.77, 20.12], [2.85, 0.0, 20.12], [5.7, 8.66, 20.12], [1.35, 4.26, 21.35], [4.48, 1.52, 21.47], [4.08, 7.29, 21.62], [1.5, 10.03, 21.74], [5.7, 0.0, 22.97], [5.7, 5.77, 22.97], [2.85, 2.89, 22.97], [4.2, 10.03, 24.2], [1.62, 7.29, 24.32], [1.25, 1.51, 24.49], [4.36, 4.25, 24.61], [2.94, 5.88, 25.79], [2.73, 11.38, 25.84], [5.64, 8.62, 25.86], [1.35, 4.79, 27.32], [4.64, 1.22, 26.99], [4.32, 7.06, 27.42], [1.36, 9.99, 27.58], [5.18, 11.34, 28.95], [2.09, 6.76, 29.22], [3.09, 3.06, 27.84], [1.97, 1.25, 29.63], [4.76, 4.03, 29.68], [4.8, 3.99, 41.04], [1.94, 6.88, 40.99], [3.82, 5.89, 40.39], [0.06, 2.1, 40.39], [0.97, 4.98, 40.4], [2.92, 3.0, 40.4], [1.95, 6.88, 39.16], [4.8, 3.99, 39.26], [0.96, 3.04, 38.13], [2.93, 4.94, 38.13], [3.86, 2.11, 38.13], [0.03, 5.88, 38.13], [4.8, 3.99, 36.83], [1.94, 6.88, 37.16], [3.81, 5.93, 35.84], [0.1, 2.05, 35.83], [1.0, 5.01, 35.83], [2.89, 2.97, 35.84], [1.95, 6.91, 34.54], [4.79, 3.99, 34.74], [0.97, 3.01, 33.53], [2.9, 4.98, 33.54], [3.85, 2.07, 33.51], [0.06, 5.9, 33.52], [4.79, 3.98, 32.58], [1.98, 6.87, 32.5], [3.85, 5.8, 31.33], [0.13, 2.2, 31.28], [0.89, 4.98, 31.35], [3.0, 2.98, 31.32], [4.8, 9.77, 41.04], [1.94, 1.1, 40.99], [3.82, 0.11, 40.39], [0.06, 7.87, 40.39], [0.97, 10.75, 40.4], [2.92, 8.78, 40.4], [1.95, 1.11, 39.16], [4.8, 9.77, 39.26], [0.96, 8.81, 38.13], [2.93, 10.72, 38.13], [3.86, 7.89, 38.13], [0.03, 0.1, 38.13], [4.8, 9.77, 36.83], [1.94, 1.11, 37.16], [3.78, 0.16, 35.83], [0.1, 7.84, 35.84], [1.01, 10.8, 35.84], [2.88, 8.75, 35.82], [1.93, 1.08, 34.52], [4.8, 9.77, 34.85], [0.92, 8.82, 33.46], [2.97, 10.7, 33.5], [3.85, 7.92, 33.49], [0.03, 0.05, 33.48], [4.77, 9.76, 32.13], [1.93, 1.09, 32.59], [3.72, 0.11, 31.26], [0.18, 7.88, 31.27], [0.9, 10.91, 31.23], [2.83, 8.72, 31.29]], "largest_force_eV_per_A": 0.052}, "notes_on_the_results": {"warnings": ["ZnIn₂Se₄'s bare levels, and so the dipole, are those of its partly filled plane, and may be far from a real surface's. So may the line-up, where the crystals hardly bond.", "The joined cell has rearranged, moving an atom of In in ZnIn₂Se₄ by 2.4 Å, and another search could end elsewhere.", "The crystals have begun to react or mix, and the values include that. These atoms have lost at least half of their shortest bonds to their own crystal, and are bonded to the other: 1 Se of ZnIn₂Se₄ (from In to Mo)."]}, "run_times": ["structure search with the learned potential PET-MAD and D3 (116 atoms): 277 s on 16 vCPUs (AMD EPYC).", "r²SCAN+rVV10 potentials and edges of a bulk crystal in our DFT code (7 atoms): 6 s on 16 vCPUs (AMD EPYC).", "HSE06 band edges of a bulk crystal in our DFT code (7 atoms): 12 s on 16 vCPUs (AMD EPYC).", "r²SCAN+rVV10 relaxation of a slab in our DFT code, 7 runs (56 to 116 atoms): 57 to 1,026 s each on 16 vCPUs (AMD EPYC, Intel Xeon).", "r²SCAN+rVV10 single point of a slab in our DFT code, 7 runs (56 to 116 atoms): 36 to 792 s each on 16 vCPUs (AMD EPYC, Intel Xeon)."]}